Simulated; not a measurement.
{"series": "Thermal ALD on RhAl(110) from RhCl3", "what_changes": "the co-reactant", "about": "These values are gathered from the members' own records, and the series may have further members that aren't given here. A pair of members is compared in the methods that have both. The methods disagree on it if two put it in opposite orders, each by more than any stated margin, and it's otherwise too close to tell if one is within that margin. Signs are counted likewise. A percentage is null where the mean size is within the margin. Agreement between methods doesn't show that they're right.", "quantities": [{"quantity": "the lowest temperature at which the film grows, limited or not, in K", "methods_and_checks": ["Our own mean-field simulations of thermal ALD on one face of the film, every 25 °C from 50 to 650 °C, with rate constants from plane-wave DFT: rev-vdW-DF2's structures and vibrations, and each functional's single points. Doses are 10 Pa of the precursor for 2 s and 100 Pa of each co-reactant for 10 s. optB88-vdW is close kin to rev-vdW-DF2, and RPBE has no dispersion, which can give a molecule a false barrier to landing. The model has only the film's own surface and buries free carbon only where a quantity says so, so it can miss the decomposition that ends a real window. It assumes that by-products never return, so that an uphill cycle can run, that a dose of Si or B limits itself, and that just one layer of a compound film can react in a cycle, and mixes freely. It also assumes that H and a co-reactant's own species don't crowd the precursor's, though in DFT's layers they do. Many windows rest on that, so a note gives rev-vdW-DF2's value with shared crowding where it differs. Each cycle has its own list of steps, whose choice can change a carbon-bearing precursor's growth hundreds of times, and decide whether there is any. A full layer can jam, since a step's products need their whole size in it, which can give a false lack of growth. Growth can be very sensitive to those sizes: making one residue 7% smaller cut one cycle's a hundredfold, and giving fragments that differ only in H their own sizes, in place of one, moved some onsets by over 200 K, in several functionals alike. Growth counts as the film's where it's near its composition, the precursor doesn't go on depositing with its residues, and no one foreign solid stays favoured, with over one atom a nm² of its foreign elements on the face, through all the doses (in unlimited growth, the precursor's) of the last cycle, or of most of the last ones where they swing. One usually is after some dose, so a real film may be impure. Growth doesn't count as self-limited where a longer dose of the precursor, or of a co-reactant with Al or Zn, was found to raise the deposit steeply, to several layers. All four functionals put every checked deposition from a halide, a carbonyl or RuO4 too far uphill, by about half of its enthalpy's mean size, so a lack of growth, or etching, may be false even where they agree. This model missed our pass mark against published processes (70% of each outcome right, and temperatures within 50 K, better than guessing their median and 75% in order). So did an earlier version, whose cases guided its changes. It ran at its own doses, on flat faces, and is fitted to no case, but wasn't built blind to any. Growth counted, self-limited or not, at any temperature that the paper tried, unless one foreign solid stayed favoured. The figures are rev-vdW-DF2's. Its new cases are too few for a pass. Of 6 processes that grew the metal, it grew it in 3, but all of those are just old cases with one more dose. In 6 that grew an oxide or a nitride, it grew no metal, but nothing else either. For 7 precursors, its temperatures of decomposition were a mean 219 K from the published ones (42% of the absolute temperature; +162 K with its sign), or 120 K (23%; +40 K) if their carbon can become graphite, against 85 K for guessing their median. Many of the published ones are only upper bounds, and one is disputed. On the old cases, which are no test of the changes, it grew the metal in 19 of the 24 that did (RPBE in 4, and rev-vdW-DF2 in 2 if every adsorbate crowds every other), and wrongly in 3 of the 11 that didn't. It was off by 78 K (16%; +58 K) in 18 lowest reported temperatures of growth, against 47 K for guessing, and by 267 K (50%; +255 K) in 8 of decomposition, or 126 K (24%; +37 K) with graphite, against 86 K. Temperatures outside 50 to 650 °C count as those ends, and without graphite 9 of the 15 precursors didn't decompose below 650 °C. Most of the processes that grew the metal burn the ligands of Ru, Rh or Ir, and none confirms the model's growth from a chloride, or of a silicide or an aluminide. The model also missed our pass mark on published processes for Co, Cu, Ni, Pt, W and four nitrides, with no silicide or aluminide among them. They were listed beforehand, but the model was then changed after runs on closely related cycles, and a few weren't calculated. In rev-vdW-DF2 it grew the metal in 13 of 15 that did (7 if every adsorbate crowds every other, and 4 in RPBE), though two of those were only a Cu precursor's own decomposition. The count stayed at 13 until more of nitrogen's steps were added, which made it 14, but that came after these results had been seen, so the gain is no test. It grew the metal in just 2 of 12 more that had been set aside as poorer tests. It grew a conducting nitride in 2 of 10 that did, and only from 450 °C. Of 28 that gave an oxide, another nitride or nothing, it wrongly grew the conductor in 11 (4 with that crowding), and nothing in 14. With O₂ or O₃ as the only co-reactant, all 12 processes of Co, Cu, Ni and W really gave oxides, but it gave the metal in 7. It was off by a mean 122 K (23% of the absolute temperature; +89 K with its sign) in 11 lowest reported temperatures of growth, most of all on the nitrides, against 79 K for guessing their median. In 11 temperatures of decomposition, many only bounds and none on Cu or Ni, it was off by 264 K (51%; +264 K), or 135 K (26%; +84 K) with graphite, against 66 K. Those figures count as 650 °C the 2 that didn't grow below that, and the 7 that didn't decompose (1 with graphite)."], "members": [{"member": "Al(C2H5)3", "note": "None up to 923 K in rev-vdW-DF2 and RPBE. Perhaps lower in optB88-vdW. The cycles already deposit from 398 K in rev-vdW-DF2 (solid C), and only the favouring of that solid keeps this from counting. How much of it would form wasn't calculated. Any metal from the precursor by itself grows at this compound face's rates, though it would soon cover the face, so such growth may be false. AlCl3 leaves as fast as its vapour pressure in the model allows at 50 to 75 °C in optB88-vdW. That rate is an upper bound, and the pressure can be several powers of ten off, so any etching, onset or end of growth there is unsure. In rev-vdW-DF2, if it is as volatile as RhI3, RhCl3's dose is over 10,000 times its vapour pressure at 50 to 575 °C, so it would probably just condense there. The model doesn't let it, so any growth there may be false. At 100 °C in rev-vdW-DF2, where no growth is given, Rh starts to deposit within 200 more cycles, though perhaps not as the pure film. A functional was run so long at one temperature at most, so growth may start late at others too. At 125 °C in rev-vdW-DF2; 50 and 100 °C in optB88-vdW the cycles don't settle, but swing, and their mean is given. Such swings need the model's uniform layer, and may not be real. Near or below the simulated amounts of Cl*, DFT's layers rebuild the face or react, so their saturation is unsure, and a real face may go on reacting.", "r²SCAN+rVV10": 398.0, "optB88-vdW": 323.0}, {"member": "Al(CH3)2Cl and then H2", "note": "With shared crowding, 373 K. The model keeps such atoms on top, for another dose to remove, so a real film may be less pure, or that solid. Any metal from the precursor by itself grows at this compound face's rates, though it would soon cover the face, so such growth may be false. In rev-vdW-DF2, if it is as volatile as RhI3, RhCl3's dose is over 10,000 times its vapour pressure at 50 to 575 °C, so it would probably just condense there. The model doesn't let it, so any growth there may be false. At 100 °C in r²SCAN+rVV10 the cycles don't settle, but swing, and their mean is given. Such swings need the model's uniform layer, and may not be real. Near or below the simulated amounts of Cl*, DFT's layers rebuild the face or react, so their saturation is unsure, and a real face may go on reacting.", "rev-vdW-DF2": 348.0, "r²SCAN+rVV10": 398.0, "optB88-vdW": 348.0, "RPBE": 748.0}, {"member": "Al(CH3)3", "note": "None up to 923 K in rev-vdW-DF2, r²SCAN+rVV10, optB88-vdW and RPBE. The cycles already deposit from 673 K in rev-vdW-DF2 (solid C), 598 K in r²SCAN+rVV10 (solid C) and 373 K in optB88-vdW (solid C), and only the favouring of that solid keeps this from counting. How much of it would form wasn't calculated. Any metal from the precursor by itself grows at this compound face's rates, though it would soon cover the face, so such growth may be false. In rev-vdW-DF2, if it is as volatile as RhI3, RhCl3's dose is over 10,000 times its vapour pressure at 50 to 575 °C, so it would probably just condense there. The model doesn't let it, so any growth there may be false. Such swings need the model's uniform layer, and may not be real. Near or below the simulated amounts of Cl*, DFT's layers rebuild the face or react, so their saturation is unsure, and a real face may go on reacting."}, {"member": "Al(CH3)3 and then H2", "note": "None up to 923 K in RPBE. With shared crowding, 373 K. At 200 °C, in most or all of the last cycles, rev-vdW-DF2 favours solid C after Al(CH3)3, by 1.50 eV an atom; and C after H2, by 0.15 eV an atom. The model keeps such atoms on top, for another dose to remove, so a real film may be less pure, or that solid. Any metal from the precursor by itself grows at this compound face's rates, though it would soon cover the face, so such growth may be false. In rev-vdW-DF2, if it is as volatile as RhI3, RhCl3's dose is over 10,000 times its vapour pressure at 50 to 575 °C, so it would probably just condense there. The model doesn't let it, so any growth there may be false. Near or below the simulated amounts of Cl*, DFT's layers rebuild the face or react, so their saturation is unsure, and a real face may go on reacting.", "rev-vdW-DF2": 473.0, "r²SCAN+rVV10": 498.0, "optB88-vdW": 723.0}, {"member": "Al(CH3CH(CH2)CH3)3", "note": "None up to 923 K in rev-vdW-DF2, r²SCAN+rVV10, optB88-vdW and RPBE. With shared crowding, 423 K. The cycles already deposit from 348 K in rev-vdW-DF2 (solid C), 398 K in r²SCAN+rVV10 (solid C) and 373 K in optB88-vdW (solid C), and only the favouring of that solid keeps this from counting. How much of it would form wasn't calculated. Any metal from the precursor by itself grows at this compound face's rates, though it would soon cover the face, so such growth may be false. AlCl3 leaves as fast as its vapour pressure in the model allows at 50 °C in optB88-vdW. That rate is an upper bound, and the pressure can be several powers of ten off, so any etching, onset or end of growth there is unsure. In rev-vdW-DF2, if it is as volatile as RhI3, RhCl3's dose is over 10,000 times its vapour pressure at 50 to 575 °C, so it would probably just condense there. The model doesn't let it, so any growth there may be false. Such swings need the model's uniform layer, and may not be real. Near or below the simulated amounts of Cl*, DFT's layers rebuild the face or react, so their saturation is unsure, and a real face may go on reacting."}, {"member": "Al(N(CH3)2)3 and then H2", "note": "None up to 923 K in RPBE. With shared crowding, 448 K. The cycles already deposit from 423 K in r²SCAN+rVV10 (solid AlN) and 398 K in optB88-vdW (solid AlN), and only the favouring of that solid keeps this from counting. How much of it would form wasn't calculated. At 100 °C, in most or all of the last cycles, rev-vdW-DF2 favours solid C after RhCl3, by 2.10 eV an atom; and C after Al(N(CH3)2)3, by 1.46 eV an atom. The model keeps such atoms on top, for another dose to remove, so a real film may be less pure, or that solid. Any metal from the precursor by itself grows at this compound face's rates, though it would soon cover the face, so such growth may be false. In rev-vdW-DF2, if it is as volatile as RhI3, RhCl3's dose is over 10,000 times its vapour pressure at 50 to 575 °C, so it would probably just condense there. The model doesn't let it, so any growth there may be false. At 75 °C in rev-vdW-DF2; 100 to 125 °C in r²SCAN+rVV10; 100 °C in optB88-vdW the cycles don't settle, but swing, and their mean is given. Such swings need the model's uniform layer, and may not be real. Near or below the simulated amounts of Cl*, DFT's layers rebuild the face or react, so their saturation is unsure, and a real face may go on reacting.", "rev-vdW-DF2": 373.0, "r²SCAN+rVV10": 573.0, "optB88-vdW": 523.0}, {"member": "AlCl3 and then H2", "note": "None up to 923 K in rev-vdW-DF2, optB88-vdW and RPBE. Any metal from the precursor by itself grows at this compound face's rates, though it would soon cover the face, so such growth may be false. In rev-vdW-DF2, if it is as volatile as RhI3, RhCl3's dose is over 10,000 times its vapour pressure at 50 to 575 °C, so it would probably just condense there. The model doesn't let it, so any growth there may be false. Near or below the simulated amounts of Cl*, DFT's layers rebuild the face or react, so their saturation is unsure, and a real face may go on reacting.", "r²SCAN+rVV10": 548.0}, {"member": "AlH(CH3)2", "note": "None up to 923 K in rev-vdW-DF2, r²SCAN+rVV10, optB88-vdW and RPBE. With shared crowding, 748 K. The cycles already deposit from 648 K in rev-vdW-DF2 (solid C), 598 K in r²SCAN+rVV10 (solid C) and 623 K in optB88-vdW (solid C), and only the favouring of that solid keeps this from counting. How much of it would form wasn't calculated. Any metal from the precursor by itself grows at this compound face's rates, though it would soon cover the face, so such growth may be false. In rev-vdW-DF2, if it is as volatile as RhI3, RhCl3's dose is over 10,000 times its vapour pressure at 50 to 575 °C, so it would probably just condense there. The model doesn't let it, so any growth there may be false. Near or below the simulated amounts of Cl*, DFT's layers rebuild the face or react, so their saturation is unsure, and a real face may go on reacting."}, {"member": "AlH3(N(CH3)3)", "note": "None up to 923 K in rev-vdW-DF2 and optB88-vdW. The cycles already deposit from 323 K in rev-vdW-DF2 (solid AlCl3), 323 K in optB88-vdW (solid AlCl3) and 323 K in RPBE (solid AlCl3), and only the favouring of that solid keeps this from counting. How much of it would form wasn't calculated. Any metal from the precursor by itself grows at this compound face's rates, though it would soon cover the face, so such growth may be false. That rate is an upper bound, and the pressure can be several powers of ten off, so any etching, onset or end of growth there is unsure. In rev-vdW-DF2, if it is as volatile as RhI3, RhCl3's dose is over 10,000 times its vapour pressure at 50 to 575 °C, so it would probably just condense there. The model doesn't let it, so any growth there may be false. Such swings need the model's uniform layer, and may not be real. In rev-vdW-DF2 at 100 to 125 and 250 °C a dose converts or removes nearly all of the main solid in the one layer within reach, so with a deeper reach it might go on. Near or below the simulated amounts of Cl*, DFT's layers rebuild the face or react, so their saturation is unsure, and a real face may go on reacting.", "r²SCAN+rVV10": 398.0, "RPBE": 348.0}, {"member": "AlI3 and then H2", "note": "With shared crowding, 848 K. Any metal from the precursor by itself grows at this compound face's rates, though it would soon cover the face, so such growth may be false. In rev-vdW-DF2, if it is as volatile as RhI3, RhCl3's dose is over 10,000 times its vapour pressure at 50 to 575 °C, so it would probably just condense there. The model doesn't let it, so any growth there may be false. Near or below the simulated amounts of Cl*, DFT's layers rebuild the face or react, so their saturation is unsure, and a real face may go on reacting.", "rev-vdW-DF2": 423.0, "r²SCAN+rVV10": 473.0, "optB88-vdW": 448.0, "RPBE": 823.0}], "agreement": {"all methods but RPBE": {"on_each_member's_sign": {"agree": 5, "disagree": 0}, "on_each_pair's_order": {"agree": 5, "disagree": 2, "too_close_to_tell": 3}}, "all methods": {"on_each_member's_sign": {"agree": 6, "disagree": 0}, "on_each_pair's_order": {"agree": 6, "disagree": 2, "too_close_to_tell": 4}}, "optB88-vdW against r²SCAN+rVV10": {"on_each_member's_sign": {"agree": 5, "disagree": 0}, "on_each_pair's_order": {"agree": 7, "disagree": 1, "too_close_to_tell": 2}, "mean_difference": 5.0, "mean_absolute_difference_as_percent_of_the_mean_size": 18.2, "mean_absolute_difference_in_changes_between_members_as_percent_of_their_mean_size": 138.9}, "rev-vdW-DF2 against r²SCAN+rVV10": {"on_each_member's_sign": {"agree": 4, "disagree": 0}, "on_each_pair's_order": {"agree": 2, "disagree": 2, "too_close_to_tell": 2}, "mean_difference": -81.2, "mean_absolute_difference_as_percent_of_the_mean_size": 16.7, "mean_absolute_difference_in_changes_between_members_as_percent_of_their_mean_size": 95.5}, "RPBE against r²SCAN+rVV10": {"on_each_member's_sign": {"agree": 3, "disagree": 0}, "on_each_pair's_order": {"agree": 2, "disagree": 0, "too_close_to_tell": 1}, "mean_difference": 217.0, "mean_absolute_difference_as_percent_of_the_mean_size": 59.1, "mean_absolute_difference_in_changes_between_members_as_percent_of_their_mean_size": 533.3}}}, {"quantity": "the width of the film's window of self-limited growth up to 400 °C, in K (25 for each temperature in it)", "methods_and_checks": ["Our own mean-field simulations of thermal ALD on one face of the film, every 25 °C from 50 to 650 °C, with rate constants from plane-wave DFT: rev-vdW-DF2's structures and vibrations, and each functional's single points. Doses are 10 Pa of the precursor for 2 s and 100 Pa of each co-reactant for 10 s. optB88-vdW is close kin to rev-vdW-DF2, and RPBE has no dispersion, which can give a molecule a false barrier to landing. The model has only the film's own surface and buries free carbon only where a quantity says so, so it can miss the decomposition that ends a real window. It assumes that by-products never return, so that an uphill cycle can run, that a dose of Si or B limits itself, and that just one layer of a compound film can react in a cycle, and mixes freely. It also assumes that H and a co-reactant's own species don't crowd the precursor's, though in DFT's layers they do. Many windows rest on that, so a note gives rev-vdW-DF2's value with shared crowding where it differs. Each cycle has its own list of steps, whose choice can change a carbon-bearing precursor's growth hundreds of times, and decide whether there is any. A full layer can jam, since a step's products need their whole size in it, which can give a false lack of growth. Growth can be very sensitive to those sizes: making one residue 7% smaller cut one cycle's a hundredfold, and giving fragments that differ only in H their own sizes, in place of one, moved some onsets by over 200 K, in several functionals alike. Growth counts as the film's where it's near its composition, the precursor doesn't go on depositing with its residues, and no one foreign solid stays favoured, with over one atom a nm² of its foreign elements on the face, through all the doses (in unlimited growth, the precursor's) of the last cycle, or of most of the last ones where they swing. One usually is after some dose, so a real film may be impure. Growth doesn't count as self-limited where a longer dose of the precursor, or of a co-reactant with Al or Zn, was found to raise the deposit steeply, to several layers. All four functionals put every checked deposition from a halide, a carbonyl or RuO4 too far uphill, by about half of its enthalpy's mean size, so a lack of growth, or etching, may be false even where they agree. This model missed our pass mark against published processes (70% of each outcome right, and temperatures within 50 K, better than guessing their median and 75% in order). So did an earlier version, whose cases guided its changes. It ran at its own doses, on flat faces, and is fitted to no case, but wasn't built blind to any. Growth counted, self-limited or not, at any temperature that the paper tried, unless one foreign solid stayed favoured. The figures are rev-vdW-DF2's. Its new cases are too few for a pass. Of 6 processes that grew the metal, it grew it in 3, but all of those are just old cases with one more dose. In 6 that grew an oxide or a nitride, it grew no metal, but nothing else either. For 7 precursors, its temperatures of decomposition were a mean 219 K from the published ones (42% of the absolute temperature; +162 K with its sign), or 120 K (23%; +40 K) if their carbon can become graphite, against 85 K for guessing their median. Many of the published ones are only upper bounds, and one is disputed. On the old cases, which are no test of the changes, it grew the metal in 19 of the 24 that did (RPBE in 4, and rev-vdW-DF2 in 2 if every adsorbate crowds every other), and wrongly in 3 of the 11 that didn't. It was off by 78 K (16%; +58 K) in 18 lowest reported temperatures of growth, against 47 K for guessing, and by 267 K (50%; +255 K) in 8 of decomposition, or 126 K (24%; +37 K) with graphite, against 86 K. Temperatures outside 50 to 650 °C count as those ends, and without graphite 9 of the 15 precursors didn't decompose below 650 °C. Most of the processes that grew the metal burn the ligands of Ru, Rh or Ir, and none confirms the model's growth from a chloride, or of a silicide or an aluminide. The model also missed our pass mark on published processes for Co, Cu, Ni, Pt, W and four nitrides, with no silicide or aluminide among them. They were listed beforehand, but the model was then changed after runs on closely related cycles, and a few weren't calculated. In rev-vdW-DF2 it grew the metal in 13 of 15 that did (7 if every adsorbate crowds every other, and 4 in RPBE), though two of those were only a Cu precursor's own decomposition. The count stayed at 13 until more of nitrogen's steps were added, which made it 14, but that came after these results had been seen, so the gain is no test. It grew the metal in just 2 of 12 more that had been set aside as poorer tests. It grew a conducting nitride in 2 of 10 that did, and only from 450 °C. Of 28 that gave an oxide, another nitride or nothing, it wrongly grew the conductor in 11 (4 with that crowding), and nothing in 14. With O₂ or O₃ as the only co-reactant, all 12 processes of Co, Cu, Ni and W really gave oxides, but it gave the metal in 7. It was off by a mean 122 K (23% of the absolute temperature; +89 K with its sign) in 11 lowest reported temperatures of growth, most of all on the nitrides, against 79 K for guessing their median. In 11 temperatures of decomposition, many only bounds and none on Cu or Ni, it was off by 264 K (51%; +264 K), or 135 K (26%; +84 K) with graphite, against 66 K. Those figures count as 650 °C the 2 that didn't grow below that, and the 7 that didn't decompose (1 with graphite)."], "members": [{"member": "Al(C2H5)3", "note": "Any metal from the precursor by itself grows at this compound face's rates, though it would soon cover the face, so such growth may be false. AlCl3 leaves as fast as its vapour pressure in the model allows at 50 to 75 °C in optB88-vdW. That rate is an upper bound, and the pressure can be several powers of ten off, so any etching, onset or end of growth there is unsure. In rev-vdW-DF2, if it is as volatile as RhI3, RhCl3's dose is over 10,000 times its vapour pressure at 50 to 575 °C, so it would probably just condense there. The model doesn't let it, so any growth there may be false. At 100 °C in rev-vdW-DF2, where no growth is given, Rh starts to deposit within 200 more cycles, though perhaps not as the pure film. A functional was run so long at one temperature at most, so growth may start late at others too. At 125 °C in rev-vdW-DF2; 50 and 100 °C in optB88-vdW the cycles don't settle, but swing, and their mean is given. Such swings need the model's uniform layer, and may not be real. Near or below the simulated amounts of Cl*, DFT's layers rebuild the face or react, so their saturation is unsure, and a real face may go on reacting.", "rev-vdW-DF2": 0.0, "RPBE": 0.0}, {"member": "Al(CH3)2Cl and then H2", "note": "With shared crowding, 100 K. The model keeps such atoms on top, for another dose to remove, so a real film may be less pure, or that solid. Any metal from the precursor by itself grows at this compound face's rates, though it would soon cover the face, so such growth may be false. In rev-vdW-DF2, if it is as volatile as RhI3, RhCl3's dose is over 10,000 times its vapour pressure at 50 to 575 °C, so it would probably just condense there. The model doesn't let it, so any growth there may be false. At 100 °C in r²SCAN+rVV10 the cycles don't settle, but swing, and their mean is given. Such swings need the model's uniform layer, and may not be real. Near or below the simulated amounts of Cl*, DFT's layers rebuild the face or react, so their saturation is unsure, and a real face may go on reacting.", "RPBE": 0.0}, {"member": "Al(CH3)3", "note": "Any metal from the precursor by itself grows at this compound face's rates, though it would soon cover the face, so such growth may be false. In rev-vdW-DF2, if it is as volatile as RhI3, RhCl3's dose is over 10,000 times its vapour pressure at 50 to 575 °C, so it would probably just condense there. The model doesn't let it, so any growth there may be false. Such swings need the model's uniform layer, and may not be real. Near or below the simulated amounts of Cl*, DFT's layers rebuild the face or react, so their saturation is unsure, and a real face may go on reacting.", "rev-vdW-DF2": 0.0, "r²SCAN+rVV10": 0.0, "optB88-vdW": 0.0, "RPBE": 0.0}, {"member": "Al(CH3)3 and then H2", "note": "With shared crowding, 50 K. At 200 °C, in most or all of the last cycles, rev-vdW-DF2 favours solid C after Al(CH3)3, by 1.50 eV an atom; and C after H2, by 0.15 eV an atom. The model keeps such atoms on top, for another dose to remove, so a real film may be less pure, or that solid. Any metal from the precursor by itself grows at this compound face's rates, though it would soon cover the face, so such growth may be false. In rev-vdW-DF2, if it is as volatile as RhI3, RhCl3's dose is over 10,000 times its vapour pressure at 50 to 575 °C, so it would probably just condense there. The model doesn't let it, so any growth there may be false. Near or below the simulated amounts of Cl*, DFT's layers rebuild the face or react, so their saturation is unsure, and a real face may go on reacting.", "optB88-vdW": 0.0, "RPBE": 0.0}, {"member": "Al(CH3CH(CH2)CH3)3", "note": "With shared crowding, 50 K. Any metal from the precursor by itself grows at this compound face's rates, though it would soon cover the face, so such growth may be false. AlCl3 leaves as fast as its vapour pressure in the model allows at 50 °C in optB88-vdW. That rate is an upper bound, and the pressure can be several powers of ten off, so any etching, onset or end of growth there is unsure. In rev-vdW-DF2, if it is as volatile as RhI3, RhCl3's dose is over 10,000 times its vapour pressure at 50 to 575 °C, so it would probably just condense there. The model doesn't let it, so any growth there may be false. Such swings need the model's uniform layer, and may not be real. Near or below the simulated amounts of Cl*, DFT's layers rebuild the face or react, so their saturation is unsure, and a real face may go on reacting.", "rev-vdW-DF2": 0.0, "r²SCAN+rVV10": 0.0, "optB88-vdW": 0.0, "RPBE": 0.0}, {"member": "Al(N(CH3)2)3 and then H2", "note": "With shared crowding, 0 K. At 100 °C, in most or all of the last cycles, rev-vdW-DF2 favours solid C after RhCl3, by 2.10 eV an atom; and C after Al(N(CH3)2)3, by 1.46 eV an atom. The model keeps such atoms on top, for another dose to remove, so a real film may be less pure, or that solid. Any metal from the precursor by itself grows at this compound face's rates, though it would soon cover the face, so such growth may be false. In rev-vdW-DF2, if it is as volatile as RhI3, RhCl3's dose is over 10,000 times its vapour pressure at 50 to 575 °C, so it would probably just condense there. The model doesn't let it, so any growth there may be false. At 75 °C in rev-vdW-DF2; 100 to 125 °C in r²SCAN+rVV10; 100 °C in optB88-vdW the cycles don't settle, but swing, and their mean is given. Such swings need the model's uniform layer, and may not be real. Near or below the simulated amounts of Cl*, DFT's layers rebuild the face or react, so their saturation is unsure, and a real face may go on reacting.", "r²SCAN+rVV10": 0.0, "optB88-vdW": 0.0, "RPBE": 0.0}, {"member": "AlCl3 and then H2", "note": "Any metal from the precursor by itself grows at this compound face's rates, though it would soon cover the face, so such growth may be false. In rev-vdW-DF2, if it is as volatile as RhI3, RhCl3's dose is over 10,000 times its vapour pressure at 50 to 575 °C, so it would probably just condense there. The model doesn't let it, so any growth there may be false. Near or below the simulated amounts of Cl*, DFT's layers rebuild the face or react, so their saturation is unsure, and a real face may go on reacting.", "rev-vdW-DF2": 0.0, "r²SCAN+rVV10": 0.0, "optB88-vdW": 0.0, "RPBE": 0.0}, {"member": "AlH(CH3)2", "note": "Any metal from the precursor by itself grows at this compound face's rates, though it would soon cover the face, so such growth may be false. In rev-vdW-DF2, if it is as volatile as RhI3, RhCl3's dose is over 10,000 times its vapour pressure at 50 to 575 °C, so it would probably just condense there. The model doesn't let it, so any growth there may be false. Near or below the simulated amounts of Cl*, DFT's layers rebuild the face or react, so their saturation is unsure, and a real face may go on reacting.", "rev-vdW-DF2": 0.0, "r²SCAN+rVV10": 0.0, "optB88-vdW": 0.0, "RPBE": 0.0}, {"member": "AlH3(N(CH3)3)", "note": "Any metal from the precursor by itself grows at this compound face's rates, though it would soon cover the face, so such growth may be false. That rate is an upper bound, and the pressure can be several powers of ten off, so any etching, onset or end of growth there is unsure. In rev-vdW-DF2, if it is as volatile as RhI3, RhCl3's dose is over 10,000 times its vapour pressure at 50 to 575 °C, so it would probably just condense there. The model doesn't let it, so any growth there may be false. Such swings need the model's uniform layer, and may not be real. In rev-vdW-DF2 at 100 to 125 and 250 °C a dose converts or removes nearly all of the main solid in the one layer within reach, so with a deeper reach it might go on. Near or below the simulated amounts of Cl*, DFT's layers rebuild the face or react, so their saturation is unsure, and a real face may go on reacting.", "rev-vdW-DF2": 0.0, "r²SCAN+rVV10": 0.0, "optB88-vdW": 0.0, "RPBE": 0.0}, {"member": "AlI3 and then H2", "note": "With shared crowding, 0 K. Any metal from the precursor by itself grows at this compound face's rates, though it would soon cover the face, so such growth may be false. In rev-vdW-DF2, if it is as volatile as RhI3, RhCl3's dose is over 10,000 times its vapour pressure at 50 to 575 °C, so it would probably just condense there. The model doesn't let it, so any growth there may be false. Near or below the simulated amounts of Cl*, DFT's layers rebuild the face or react, so their saturation is unsure, and a real face may go on reacting.", "RPBE": 0.0}]}]}